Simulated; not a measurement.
{"subject": "Segregation of Mo to the Σ5 (310)[001] symmetric tilt boundary of Ir (fcc)", "series": ["Guests at the Σ5 (310)[001] symmetric tilt boundary of Ir (fcc), in which the guest changes", "Mo at the grain boundaries of Ir (fcc), in which the boundary changes", "Mo at the Σ5 (310)[001] symmetric tilt boundary of fcc metals, in which the host changes"], "method": "Plane-wave PAW r²SCAN, at a cutoff of 570 eV, with no spin–orbit coupling, zero-point energy or entropy. The periodic cell has 176 sites and one guest for every 0.94 nm² of the boundary, 9.8 Å from its images. Its size is fixed, and its second boundary, whose atoms are held, is 13.8 Å away. The learned potential PET-MAD proposed forms at the boundary from 21 starts. r²SCAN relaxed 6 of those forms, mostly the likeliest to be lowest. The perfect crystal, in a cell of 108 sites, was searched likewise. The starts had the guest both on sites and in holes, and an atom that it replaces goes to the perfect crystal. A guest beside a vacancy wasn't tried, and a large one may lie lower there. Relaxations ran to 0.015 eV/Å, looser than the program's default, on 4 k-points with a Gaussian smearing of 0.25 eV. Each energy is a single point on 23 k-points, at a smearing of 0.15 eV, with a search for lower electronic states, extrapolated to no smearing. In those the program solves a few k-points and interpolates to the rest, which isn't its default, and the search's trials take a coarser mesh. The other cells' meshes are about as dense. The other methods are such single points on r²SCAN's lowest structures, scaled to their own volume of Ir: PBEsol (330 eV, lengths × 0.9959) and RPBE (330 eV, lengths × 1.011). Neighbours are an element's atoms up to 1.25 times as far as its nearest. A segregation energy is a form's energy less that of the guest's lowest form in the perfect crystal, so a negative one means that the boundary binds it. Whether the guest would dissolve or precipitate isn't tested.", "known_errors": "In our tests on 14 cases in metals, twice the area moved the lowest segregation energy by 0.04 eV on average (6% of the mean size, and at most 0.20 eV), and the change in the work of separation by 0.05 eV on average (5% of the mean size, and at most 0.39 eV). Harder searches on other potentials found a form over 0.05 eV lower, in the bulk or at the boundary, in none of 40 random cases, and on the faces in 1 of 40.", "lab_check": "This sort missed its lab check, of segregation energies in metals. Differences between guests' enthalpies in one metal were off by 0.43 eV, or 139% of their measured size. The median of three of our higher-energy boundaries stood for a polycrystal. Ours is the lowest site's energy at 0 K, while a measurement is made hot, and averages over many sites.", "clean_boundary": {"method": "r²SCAN", "crystal": "fcc", "sigma": 5, "disorientation_deg": 36.87, "energy_J_m2": 1.66, "excess_volume_A": 0.41, "work_of_separation_J_m2": 5.01, "roomiest_hole_radius_A": 2.13, "roomiest_hole_radius_in_the_bulk_A": 1.92, "repeat_in_coincidence_cells": 1, "found_by": "A search of 1,660 trials on interatomic potentials, ranked by the learned PET-MAD, varied the grains' slide, the boundary's number of atoms and its repeat, at the crystal's composition. r²SCAN relaxed the lowest candidates, and this is the lowest of those that ended soundly, or the simplest that ties with it."}, "in_the_perfect_crystal": [{"form": "in place of Ir", "r²SCAN": {"site_without_the_guest": {"neighbours": "12 Ir at a mean 2.72 Å", "Voronoi_volume_A3": 14.2}, "guest_to_neighbours_A": {"Ir": [2.7, 2.7, 2.7, 2.7, 2.7, 2.7, 2.7, 2.7, 2.7, 2.7, 2.7, 2.7]}, "guest_Voronoi_volume_A3": 14.0, "largest_move_of_the_host_A": 0.03, "guest_Bader_charge_e": 1.23}}], "at_the_boundary": [{"form": "in place of Ir, 3.5 Å from the plane (the tightest site)", "such_places_per_nm2": 8.56, "r²SCAN": {"site_without_the_guest": {"neighbours": "12 Ir at a mean 2.71 Å", "Voronoi_volume_A3": 14.1}, "guest_to_neighbours_A": {"Ir": [2.62, 2.62, 2.68, 2.68, 2.7, 2.7, 2.72, 2.72, 2.76, 2.76, 2.76, 2.77]}, "guest_Voronoi_volume_A3": 14.0, "largest_move_of_the_host_A": 0.05, "guest_Bader_charge_e": 1.26, "segregation_energy_eV": -0.28}}, {"form": "in place of Ir, 2.3 Å from the plane", "such_places_per_nm2": 8.56, "r²SCAN": {"site_without_the_guest": {"neighbours": "11 Ir at a mean 2.70 Å", "Voronoi_volume_A3": 14.8}, "guest_to_neighbours_A": {"Ir": [2.6, 2.6, 2.69, 2.69, 2.69, 2.7, 2.7, 2.74, 2.79, 2.81, 2.81]}, "guest_Voronoi_volume_A3": 14.8, "largest_move_of_the_host_A": 0.07, "guest_Bader_charge_e": 1.23, "segregation_energy_eV": -0.02}}, {"form": "in place of Ir, 2.9 Å from the plane", "such_places_per_nm2": 8.56, "r²SCAN": {"site_without_the_guest": {"neighbours": "12 Ir at a mean 2.71 Å", "Voronoi_volume_A3": 14.2}, "guest_to_neighbours_A": {"Ir": [2.65, 2.66, 2.67, 2.67, 2.68, 2.69, 2.72, 2.73, 2.73, 2.74, 2.74, 2.76]}, "guest_Voronoi_volume_A3": 14.0, "largest_move_of_the_host_A": 0.04, "guest_Bader_charge_e": 1.22, "segregation_energy_eV": 0.09}}, {"form": "in place of Ir, 1.1 Å from the plane (the roomiest site)", "such_places_per_nm2": 8.56, "r²SCAN": {"site_without_the_guest": {"neighbours": "10 Ir at a mean 2.75 Å", "Voronoi_volume_A3": 16.6}, "guest_to_neighbours_A": {"Ir": [2.69, 2.73, 2.73, 2.76, 2.76, 2.76, 2.78, 2.79, 2.79, 2.79, 3.36]}, "guest_Voronoi_volume_A3": 16.7, "largest_move_of_the_host_A": 0.07, "guest_Bader_charge_e": 1.19, "segregation_energy_eV": 0.21}}, {"form": "in place of Ir, 1.8 Å from the plane", "such_places_per_nm2": 8.56, "r²SCAN": {"site_without_the_guest": {"neighbours": "10 Ir at a mean 2.67 Å", "Voronoi_volume_A3": 14.9}, "guest_to_neighbours_A": {"Ir": [2.48, 2.63, 2.63, 2.64, 2.7, 2.71, 2.71, 2.71, 2.73, 2.73]}, "guest_Voronoi_volume_A3": 14.9, "largest_move_of_the_host_A": 0.06, "guest_Bader_charge_e": 1.22, "segregation_energy_eV": 0.23}}, {"form": "in place of Ir, 0.6 Å from the plane", "such_places_per_nm2": 8.56, "r²SCAN": {"site_without_the_guest": {"neighbours": "9 Ir at a mean 2.68 Å", "Voronoi_volume_A3": 15.4}, "guest_to_neighbours_A": {"Ir": [2.48, 2.6, 2.61, 2.65, 2.66, 2.75, 2.75, 2.8, 2.81]}, "guest_Voronoi_volume_A3": 15.3, "largest_move_of_the_host_A": 0.05, "guest_Bader_charge_e": 1.17, "segregation_energy_eV": 0.48}}], "lowest_form": {"segregation_energy_eV": {"r²SCAN": -0.28, "PBEsol": -0.27, "RPBE": -0.26}, "agreement": "The methods agree on the sign. In r²SCAN, PBEsol and RPBE the boundary binds the guest. They span 0.02 eV, or 7% of the largest."}, "cohesion": {"method": "The cell is parted at the weakest cut that was found for the clean boundary (others may be as weak) by 13 Å of vacuum, with a dipole correction, and relaxed. The change in the work of separation is the guest's energy on the faces less that in its lowest form at the boundary (Rice and Wang's measure), so a positive one strengthens it and a negative one embrittles it. This is ideal brittle parting, with no plasticity, and it matters only as far as the guest gathers there. r²SCAN relaxed 3 of the potential's forms on the faces. Some places that would also draw an added Ir atom out of the perfect crystal aren't counted for an added guest.", "lab_check": "This sort passed its lab check, of the sign of a guest's effect on cohesion in metals. Most of those measurements are loose, and the size of the change is unchecked.", "with_the_guest_in_its_lowest_form_on_or_just_under_either_face": {"form": "in place of Ir, 2.8 Å beneath the outermost plane of a face", "r²SCAN": {"site_without_the_guest": {"neighbours": "12 Ir at a mean 2.70 Å", "Voronoi_volume_A3": 14.0}, "guest_to_neighbours_A": {"Ir": [2.6, 2.65, 2.65, 2.65, 2.68, 2.68, 2.71, 2.71, 2.75, 2.76, 2.76, 2.76]}, "guest_Voronoi_volume_A3": 13.8, "largest_move_of_the_host_A": 0.06, "guest_Bader_charge_e": 1.27, "change_in_work_function_eV": -0.04, "segregation_energy_eV": -0.27}, "change_in_work_of_separation_eV_per_guest": {"r²SCAN": 0.02, "PBEsol": 0.03, "RPBE": 0.01}, "at_this_coverage": {"r²SCAN": {"J_m2": 0.0, "percent_of_the_clean_work": 0.1}}, "agreement": "In r²SCAN, PBEsol and RPBE the value is within 0.05 eV of zero."}, "with_the_guest_left_where_that_cut_finds_it": "the same form"}, "structure": {"about": "The lowest form at the boundary, relaxed in r²SCAN, in Å, from the guest outwards. The boundary is normal to z.", "cell": [[7.69, 6.079, 0.0], [-7.69, 6.079, 0.0], [0.0, 0.0, 27.56]], "atoms": "Mo 0.00 0.00 0.00; Ir 1.94 0.59 1.66; Ir -1.94 0.59 1.66; Ir 0.00 -1.23 2.38; Ir 0.00 2.43 1.13; Ir 1.91 -1.83 0.54; Ir -1.91 -1.83 0.54; Ir -1.90 1.80 -0.72; Ir 1.90 1.80 -0.72; Ir 0.00 -2.44 -1.29; Ir 1.92 -0.62 -1.89; Ir -1.92 -0.62 -1.89; Ir 0.00 1.18 -2.51; Ir 0.00 -3.64 1.15; Ir 3.84 0.00 -0.08; Ir -3.84 0.00 -0.08; Ir 0.00 3.62 -1.29; Ir 0.00 -1.24 -3.71; Ir -1.92 -0.12 4.06; Ir 1.92 -0.12 4.06; Ir -1.92 2.94 2.87; Ir 1.92 2.94 2.87; Ir 3.83 2.43 1.15; Ir 1.92 4.23 0.55; Ir -1.92 4.23 0.55; Ir -3.83 2.43 1.15; Ir 3.85 -1.23 2.37; Ir 1.93 -3.16 2.87; Ir -3.85 -1.23 2.37; Ir -1.93 -3.16 2.87; Ir -3.83 -2.44 -1.29; Ir 3.83 -2.44 -1.29; Ir -1.92 -4.26 -0.72; Ir 1.93 -4.26 -0.72; Ir -3.84 1.20 -2.51; Ir 3.84 1.20 -2.51; Ir -1.92 3.03 -3.14; Ir 1.92 3.03 -3.14; Ir 1.92 -3.04 -3.14; Ir -1.92 -3.04 -3.14; Ir -1.92 0.59 -4.34; Ir 1.92 0.59 -4.33; Ir 0.00 1.82 4.56; Ir 0.00 4.91 2.40; Ir -3.85 -1.25 -3.73; Ir 3.86 -1.25 -3.73; Ir 0.00 -4.90 -2.52; Ir 0.00 2.42 -4.98; Ir 0.00 -0.60 5.78; Ir 5.76 0.59 1.65; Ir -5.77 0.59 1.65; Ir 0.00 -6.08 -0.07; Ir 0.00 4.83 -3.71; Ir 5.76 -0.62 -1.89; Ir -5.77 -0.62 -1.89; Ir 1.92 -2.46 5.27; Ir -1.92 -2.46 5.27; Ir 0.00 -0.03 -6.13; Ir -1.92 -1.84 -5.56; Ir 1.92 -1.84 -5.56; Ir 0.00 -3.67 -4.96; Ir 3.84 1.81 4.55; Ir -3.84 1.81 4.55; Ir 0.00 -4.26 4.55; Ir 1.92 3.63 5.28; Ir -1.92 3.63 5.28; Ir -3.84 2.41 -4.96; Ir 3.84 2.41 -4.96; Ir 1.92 1.19 6.38; Ir -1.92 1.19 6.38; Ir 3.85 -0.60 5.78; Ir -3.85 -0.60 5.78; Ir -5.76 -0.11 4.05; Ir 5.77 -0.11 4.05; Ir -3.84 -0.02 -6.13; Ir 3.84 -0.02 -6.13; Ir -5.77 0.59 -4.34; Ir 5.77 0.59 -4.34; Ir -1.93 4.24 -5.56; Ir 1.93 4.24 -5.56; Ir 1.92 1.79 -6.78; Ir -1.92 1.79 -6.78; Ir 0.00 -3.04 7.00; Ir 0.00 3.04 7.00; Ir 0.00 -2.44 -7.40; Ir 0.00 5.48 5.78; Ir -1.92 -1.23 7.65; Ir 1.92 -1.23 7.65; Ir 0.00 0.59 8.22; Ir 0.00 3.64 -7.40; Ir 1.92 -4.29 -6.78; Ir -1.92 -4.29 -6.78; Ir -1.92 -0.64 -8.00; Ir 1.93 -0.64 -8.00; Ir 3.85 -3.04 7.00; Ir -3.85 -3.04 7.00; Ir 0.00 1.20 -8.51; Ir 0.00 6.05 -6.13; Ir 5.77 1.19 6.38; Ir -5.77 1.19 6.38; Ir -3.84 -2.44 -7.40; Ir 3.85 -2.44 -7.40; Ir -3.85 0.59 8.22; Ir 3.85 0.59 8.22; Ir -1.92 2.42 8.82; Ir 1.92 2.42 8.82; Ir -3.84 1.20 -8.51; Ir 3.85 1.20 -8.51; Ir 0.00 -1.85 9.44; Ir -5.77 -1.22 7.65; Ir 5.77 -1.22 7.65; Ir 1.92 -3.66 8.82; Ir -1.92 -3.66 8.82; Ir 0.00 -1.14 -9.73; Ir 0.00 -4.88 -8.51; Ir -5.76 -0.64 -8.00; Ir 0.00 -5.49 8.22; Ir 5.77 -0.64 -8.00; Ir -1.92 3.01 -9.23; Ir 1.92 3.01 -9.23; Ir -1.92 -3.07 -9.23; Ir 1.92 -3.07 -9.23; Ir -1.92 0.00 10.07; Ir 1.92 0.00 10.07; Ir 0.00 4.23 9.44; Ir -3.84 -1.84 9.44; Ir 3.85 -1.85 9.44; Ir -3.84 -1.14 -9.73; Ir 3.85 -1.14 -9.73; Ir 0.00 1.79 10.64; Ir 0.00 4.94 -9.73; Ir 0.00 1.90 -10.91; Ir -3.84 1.79 10.64; Ir 3.85 1.79 10.64; Ir 0.00 -4.29 10.64; Ir -1.92 -0.03 -11.41; Ir 1.92 -0.03 -11.41; Ir -5.77 0.00 10.07; Ir 5.77 0.00 10.07; Ir 0.00 -4.18 -10.91; Ir -1.92 -2.44 11.27; Ir 1.92 -2.45 11.27; Ir -3.84 1.90 -10.91; Ir 3.85 1.90 -10.91; Ir 0.00 -0.63 11.88; Ir -1.92 3.63 11.27; Ir 1.92 3.63 11.27; Ir 0.00 -1.84 -12.13; Ir -3.84 -0.63 11.88; Ir 3.85 -0.63 11.88; Ir -1.92 1.20 12.49; Ir 1.92 1.20 12.49; Ir -5.77 -0.03 -11.41; Ir 5.77 -0.03 -11.41; Ir 0.00 4.24 -12.13; Ir -3.84 -1.84 -12.13; Ir 3.85 -1.84 -12.13; Ir -1.92 2.39 -12.63; Ir 1.93 2.39 -12.63; Ir 0.00 5.45 11.88; Ir 0.00 0.60 -13.23; Ir -1.92 -3.69 -12.63; Ir 1.93 -3.69 -12.63; Ir 0.00 3.01 13.06; Ir 0.00 -3.07 13.06; Ir -3.84 0.60 -13.23; Ir 3.85 0.60 -13.23; Ir -5.77 1.20 12.49; Ir 5.77 1.20 12.49; Ir -1.92 -1.25 13.70; Ir 1.92 -1.25 13.70; Ir -3.84 3.01 13.06; Ir 3.85 3.01 13.06; Ir 0.00 -5.48 -13.23; Ir -5.77 -1.25 13.70; Ir 5.77 -1.25 13.70"}, "run_times": ["relaxations with the learned potential PET-MAD, which propose the guest's sites, 3 runs (108 to 176 atoms): 116 to 208 s each on 16 vCPUs (AMD EPYC).", "r²SCAN relaxation, 4 runs (108 to 109 atoms): 135 to 540 s each on 8 vCPUs (AMD EPYC, Intel Xeon).", "r²SCAN single point, with a search for lower electronic states, in the DFT code, 2 runs (108 atoms): 302 to 550 s each on 16 vCPUs (AMD EPYC).", "PBEsol stresses of the perfect crystal, for its lattice, in the DFT code (1 atoms): 5 s on 16 vCPUs (AMD EPYC).", "PBEsol single point, with a search for lower electronic states, in the DFT code, 2 runs (108 atoms): 139 to 237 s each on 8 vCPUs (AMD EPYC).", "RPBE stresses of the perfect crystal, for its lattice, in the DFT code (1 atoms): 5 s on 16 vCPUs (AMD EPYC).", "RPBE single point, with a search for lower electronic states, in the DFT code, 2 runs (108 atoms): 145 to 235 s each on 8 vCPUs (AMD EPYC).", "r²SCAN relaxation, 5 runs (176 atoms): 16 to 27 s each on one H100.", "r²SCAN relaxation, 7 runs (176 atoms): 270 to 1,162 s each on 16 vCPUs (AMD EPYC, Intel Xeon, Intel Xeon 6975P-C, Intel Xeon Platinum 8488C).", "r²SCAN single point, with a search for lower electronic states, in the DFT code, 2 runs (176 atoms): 64 to 105 s each on one H200.", "r²SCAN single point, with a search for lower electronic states, in the DFT code, 6 runs (176 atoms): 1,855 to 2,717 s each on 32 vCPUs (AMD EPYC, AMD EPYC 9755).", "PBEsol single point, with a search for lower electronic states, in the DFT code, 2 runs (176 atoms): 29 to 41 s each on one H100.", "PBEsol single point, with a search for lower electronic states, in the DFT code (176 atoms): 29 s on one H200.", "RPBE single point, with a search for lower electronic states, in the DFT code, 2 runs (176 atoms): 28 to 44 s each on one H100.", "RPBE single point, with a search for lower electronic states, in the DFT code (176 atoms): 31 s on one H200.", "r²SCAN relaxation (176 atoms): 18 s on one H200.", "r²SCAN single point, with a search for lower electronic states, in the DFT code, 2 runs (176 atoms): 119 to 127 s each on one H100.", "PBEsol single point, with a search for lower electronic states, in the DFT code (176 atoms): 856 s on 16 vCPUs (AMD EPYC).", "RPBE single point, with a search for lower electronic states, in the DFT code (176 atoms): 926 s on 16 vCPUs (AMD EPYC)."]}